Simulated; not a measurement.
{"formula": "Ba8Ga10O5(BO3)12", "space_group": "P-1", "property": "Bader charges", "method": {"name": "r²SCAN, with Bader's analysis of the density", "program": "our DFT code", "known_error": "In our tests on over 100 crystals, our DFT code's and VASP's mean charges of an element differed by 0.01 e in the median, and by about 0.3 e at most, in perchlorates, where our DFT code's match a calculation with all the electrons."}, "notes": ["Sites are numbered by element in the order of the structure's list, and are given only where an element's atoms differ by 0.05 e or more.", "A Bader charge is not an oxidation state: in a salt it's usually smaller, and in an alloy it also counts how the atoms share the space.", "Our own script averages the atoms' charges, and gives any maximum of the density on a bond between two like atoms of a non-metal or metalloid to those atoms.", "The remaining notes are on the crystal's structure and ground state.", "The gap in r²SCAN is typically 20 to 30% too narrow, by our tests."], "structure": {"cell": {"a": 9.346, "b": 9.89, "c": 11.21, "alpha": 76.39, "beta": 73.41, "gamma": 77.91}, "sites": [["Ba", "2i", 0.2746, 0.4569, 0.8537], ["Ba", "2i", 0.2942, 0.0748, 0.4475], ["Ba", "2i", 0.2963, 0.557, 0.4406], ["Ba", "2i", 0.301, 0.9243, 0.8475], ["Ga", "2i", 0.0494, 0.1652, 0.0102], ["Ga", "2i", 0.0791, 0.2884, 0.7049], ["Ga", "2i", 0.0828, 0.7845, 0.6982], ["Ga", "2i", 0.373, 0.8658, 0.2046], ["Ga", "2i", 0.3955, 0.3678, 0.1858], ["B", "2i", 0.0627, 0.9284, 0.3346], ["B", "2i", 0.0673, 0.4298, 0.3396], ["B", "2i", 0.3198, 0.1519, 0.0939], ["B", "2i", 0.3835, 0.6593, 0.0615], ["B", "2i", 0.4004, 0.2142, 0.6541], ["B", "2i", 0.4023, 0.7167, 0.6439], ["O", "1a", 0, 0, 0], ["O", "2i", 0.0458, 0.5656, 0.3617], ["O", "2i", 0.0517, 0.0643, 0.3509], ["O", "2i", 0.0609, 0.6211, 0.6593], ["O", "2i", 0.0631, 0.1179, 0.672], ["O", "2i", 0.0681, 0.2977, 0.8661], ["O", "2i", 0.0856, 0.7533, 0.8641], ["O", "2i", 0.199, 0.8418, 0.3327], ["O", "2i", 0.2075, 0.3523, 0.3274], ["O", "2i", 0.2472, 0.1057, 0.0247], ["O", "2i", 0.2791, 0.312, 0.6223], ["O", "2i", 0.2799, 0.8196, 0.6206], ["O", "2i", 0.3169, 0.2931, 0.0843], ["O", "2i", 0.3685, 0.8001, 0.0683], ["O", "2i", 0.3824, 0.5609, 0.1714], ["O", "2i", 0.3978, 0.0529, 0.173], ["O", "2i", 0.3993, 0.6303, 0.9448], ["O", "2i", 0.4186, 0.5854, 0.6234], ["O", "2i", 0.4367, 0.0868, 0.6222], ["O", "2i", 0.4774, 0.2544, 0.7272], ["O", "2i", 0.4995, 0.2446, 0.3017]], "relaxed_in": "r²SCAN", "starting_structure": "a guess, made by putting other elements into another crystal's structure, and relaxing or resizing it with learned potentials"}, "values": {"mean_charges_e": {"Ba": 1.67, "Ga": 1.97, "B": 2.41, "O": -1.51}, "charges_of_unlike_sites_e": {"Ga1": 1.95, "Ga2": 1.97, "Ga3": 1.96, "Ga4": 1.97, "Ga5": 2.01, "O1": -1.39, "O2": -1.51, "O3": -1.52, "O4": -1.52, "O5": -1.53, "O6": -1.35, "O7": -1.35, "O8": -1.53, "O9": -1.56, "O10": -1.54, "O11": -1.54, "O12": -1.53, "O13": -1.52, "O14": -1.5, "O15": -1.52, "O16": -1.51, "O17": -1.56, "O18": -1.6, "O19": -1.59, "O20": -1.51, "O21": -1.52}, "mean_basin_volumes_Å3": {"Ba": 23.8, "Ga": 8.7, "B": 1.6, "O": 15.9}}, "ground_state": {"method": "r²SCAN", "program": "our DFT code", "energy_above_hull_meV_per_atom": 0, "magnetic_order": "none"}, "run_times": {"this_property": ["Our DFT code, r²SCAN single point with Bader charges (71 atoms, 45 k-points): 59 s on 16 vCPUs (AMD EPYC)."]}}